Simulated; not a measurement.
{"material": "R3m Sb₂TeSe₂(0001) on I4₁/a SrMoO₄(101)", "family": "junctions of semiconductors and insulators", "design": {"substrate": "SrMoO4", "film": "Sb2TeSe2", "fit": 1}, "method": "One abrupt interface between two stoichiometric slabs in vacuum, at 0 K, with the film strained to the substrate. Indices are on the axes of each space group's standard setting. Each crystal was relaxed beforehand in r²SCAN+rVV10 in VASP. The learned potential PET-MAD ranked its faces and endings, and with D3 chose the arrangement, and but for magnetic metals and some other magnets set the film's thinning and inner displacements and each slab's far face, which DFT holds as they are. r²SCAN+rVV10 in our DFT code (PAW, 480 eV, dipole correction) relaxed up to 6 Å on each side of the interface, and the same atoms of each slab alone, for up to three pairs of endings. The values are those of the pair with the highest work of separation less the cost of its two cuts, which is the potential's less what the bare slabs gain in DFT. Band edges are those of the unstrained bulk crystals in HSE06, plus any spin–orbit shift, lined up by the atoms' potentials in each slab's middle, and followed to the interface along any field there. The spin–orbit shifts of Sb₂TeSe₂ are HSE06's own, on that build. They're how far the whole zone's edges move, against the mean potential, when the coupling is turned on. The spin–orbit shifts of SrMoO₄ are from r²SCAN in VASP. A bare slab's levels follow its field only until a band edge reaches the Fermi level, but the dipole follows it all the way, as the joined cell's levels do.", "check_against_measurements": {"summary": "The valence offsets were compared with published measurements on 103 pairs, whatever face was measured, and the conduction offsets on 40, many of them derived from measured gaps. They were 0.91 and 0.93 eV off (root mean square). Half of the valence offsets were within 0.38 eV, but 19 missed by over 1 eV, and the worst by 3.9 eV. Sorted afterwards, those with a face that is said to be made neutral by a partly filled plane, or with a warning of a field, did no better than predicting no change, and those with a gap of over 6 eV were about 1.2 eV off. The work and the dipole are unchecked. About a fifth of the library was added after this comparison: most of its magnets, ordered alloys and semimetals, every crystal of over 24 atoms, and those with Pr, Nd or a noble gas.", "properties": {"valence offset": {"bar": "missed, with a mean error in a change of 0.92 eV, against a bar of 0.35 and 1.76 for predicting no change", "least_change_taken_as_resolved": "0.95 eV"}, "conduction offset": {"bar": "missed, with a mean error in a change of 0.70 eV, against a bar of 0.35 and 1.42 for predicting no change", "least_change_taken_as_resolved": "0.95 eV"}}}, "known_limit": "Our DFT code often warns that a k-mesh, which is shifted off Γ, lacks the crystal's symmetry. For 107 bulk crystals with that warning, the HSE06 gaps were within 0.1 eV of VASP's. Its effect on the slabs is untested.", "warnings": ["Nothing tests how far the two crystals would react in time, or whether this interface could be grown. Other faces, endings or oxygen contents can give very different values."], "caution": "Some of these results are doubtful; see the notes after them.", "substrate": {"formula": "SrMoO4", "space_group": "I4_1/a", "lattice_lengths_A": [5.392, 5.392, 11.893], "face": "(101)", "cells_in_the_ending": 1, "outer_planes_before_relaxing": "SrO, O at 0.5 Å, O at 0.9 Å, MoO at 1.4 Å", "on_the_relaxed_bare_face": "each element's outermost atom lies at a depth of 0.0 Å for O, 0.3 Å for Sr and 1.2 Å for Mo", "hse06_gap_eV": 5.18, "r2scan_rvv10_gap_without_spin_orbit_coupling_eV": 4.1, "spin_orbit_coupling_included": true, "bare_ionisation_energy_eV": 6.68, "bare_electron_affinity_eV": 1.5}, "film": {"formula": "Sb2TeSe2", "space_group": "R3m", "lattice_lengths_A": [4.113, 4.113, 29.757], "face": "(0001)", "cells_in_the_ending": 1, "outer_planes_before_relaxing": "Te, Sb at 1.8 Å", "on_the_relaxed_bare_face": "each element's outermost atom lies at a depth of 0.0 Å for Te, 1.8 Å for Sb and 3.7 Å for Se", "note": "The lattice lengths are the unstrained crystal's, and the bare levels the strained film's.", "hse06_gap_eV": 0.33, "r2scan_rvv10_gap_without_spin_orbit_coupling_eV": 0.57, "spin_orbit_coupling_included": true, "bare_ionisation_energy_eV": null, "bare_electron_affinity_eV": null}, "fit": "5 cells of Sb₂TeSe₂(0001) on 2 of SrMoO₄(101), with [10-10] along [11-1], in 70.4 Å² and 171 atoms; the film is strained by +1.1% and −5.0% in the plane and +2.6% along its normal", "values": {"valence_offset_eV": 2.11, "conduction_offset_eV": -2.74, "work_of_separation_J_per_m2": 0.32, "shortest_distance_across_A": 3.07, "interface_dipole_eV": 0.32, "alignment": "straddling (type I), with the lower conduction edge in Sb₂TeSe₂ and the higher valence edge in Sb₂TeSe₂"}, "standard_errors": {"valence_offset_eV": 0.11, "conduction_offset_eV": 0.11, "interface_dipole_eV": 0.11}, "definitions": {"valence_offset_eV": "The film's valence edge less the substrate's.", "conduction_offset_eV": "The film's conduction edge less the substrate's.", "work_of_separation_J_per_m2": "The energy to part the interface into two relaxed slabs, with the film still strained.", "shortest_distance_across_A": "The shortest distance between an atom of the substrate and one of the film.", "interface_dipole_eV": "How far joining raises the film's levels against the substrate's, from where a common vacuum level puts them.", "standard_errors": "Rough allowances for tied endings, a field in a slab, charge in r²SCAN's bands or a semimetal's gap on the k-mesh. They aren't statistical, and leave out the method's own error."}, "search": ["the learned potential PET-MAD, with D3's dispersion, relaxed 32 placings, and has a work of separation of 0.34 J/m² for this one", "SrMoO₄ ends, before relaxing and in one cell of its face, in SrO, O at 0.5 Å, O at 0.9 Å, MoO at 1.4 Å", "Sb₂TeSe₂ ends, before relaxing and in one cell of its face, in Te, Sb at 1.8 Å"], "other_endings": [], "bonding": "shortest distance across 3.07 Å (Te–O, the film's atom first); contacts within 1.17 times their covalent radii and 0.7 Å of both atoms' shortest: Te–Sr 5.7 per nm² at 3.48–3.80 Å", "structure": {"cell_A": [[-2.696, 6.529, 0.0], [-8.088, -6.529, 0.0], [0.0, 0.0, 64.0]], "symbols": "Sr O O O Mo O O Mo O O O Sr Sr O O O Mo O O Mo O O O Sr Sr O O O Mo O O Mo O O O Sr Sr O O O Mo O O Mo O O O Sr Sr O O O Mo O O Mo O O O Sr Sr O O O Mo O O Mo O O O Sr Sr O O O Mo O O Mo O O O Sr Sr O O O Mo O O Mo O O O Sr Se Sb Se Sb Te Se Sb Se Sb Te Se Sb Se Sb Te Se Sb Se Sb Te Se Sb Se Sb Te Se Sb Se Sb Te Se Sb Se Sb Te Se Sb Se Sb Te Se Sb Se Sb Te Se Sb Se Sb Te Se Sb Se Sb Te Se Sb Se Sb Te Se Sb Se Sb Te Se Sb Se Sb Te Se Sb Se Sb Te", "substrate_atoms": 96, "positions_from_the_learned_potential_A": [[-2.64, 1.5, 8.0], [-6.44, -0.4, 7.7], [-2.08, 3.85, 8.07], [-7.42, -3.73, 8.61], [-2.69, 5.31, 8.84], [-9.39, -0.14, 9.16], [-1.27, 1.33, 9.98], [-8.08, -3.98, 10.21], [-6.2, -1.6, 10.38], [-8.85, -2.56, 10.95], [-4.06, 1.98, 11.25], [-8.09, -0.19, 11.41], [-2.7, 3.67, 12.63], [-1.27, 1.54, 12.76], [-10.02, -0.45, 13.1], [-7.33, -1.38, 13.52], [-8.09, -5.57, 13.86], [-4.12, 2.17, 14.15], [-9.36, -2.95, 14.8], [-8.09, -1.74, 15.09], [-0.76, 0.6, 15.42], [-8.85, -0.33, 15.84], [-6.82, -2.32, 16.18], [-2.7, 2.08, 16.31], [-2.7, 5.9, 17.54], [-9.36, -2.76, 17.67], [-4.63, 1.77, 18.02], [-1.93, 0.85, 18.43], [-8.09, -3.34, 18.77], [-6.82, -2.13, 19.06], [-9.36, -0.73, 19.71], [-2.7, 0.48, 20.0], [-8.85, -3.71, 20.33], [-3.46, 1.9, 20.75], [-6.82, -0.1, 21.08], [-2.69, 4.29, 21.26], [-8.09, -4.91, 22.44], [-9.41, -0.55, 22.63], [-7.33, -2.54, 22.92], [-1.9, 3.03, 23.46], [-8.09, -1.12, 23.67], [-1.43, 0.1, 23.9], [-4.11, 1.58, 24.68], [-2.72, 2.66, 25.0], [-8.77, -1.39, 25.27], [-3.32, 4.1, 25.79], [-1.66, 1.84, 26.15], [-5.46, -0.02, 25.92], [-8.03, 1.5, 8.0], [-1.05, -0.4, 7.7], [-4.77, -2.68, 8.07], [-4.72, 2.8, 8.61], [-5.39, -1.22, 8.84], [-3.99, -0.14, 9.16], [-6.66, 1.33, 9.98], [-5.38, 2.55, 10.21], [-3.5, 4.92, 10.38], [-3.46, -2.56, 10.95], [-6.76, -4.55, 11.25], [-2.7, -0.19, 11.41], [-5.39, -2.86, 12.63], [-6.66, 1.54, 12.76], [-4.63, -0.45, 13.1], [-1.93, -1.38, 13.52], [-5.39, 0.96, 13.86], [-6.82, -4.36, 14.15], [-3.97, -2.95, 14.8], [-2.7, -1.74, 15.09], [-6.15, 0.6, 15.42], [-3.46, -0.33, 15.84], [-4.12, 4.21, 16.18], [-8.09, 2.08, 16.31], [-5.39, -0.63, 17.54], [-3.97, -2.76, 17.67], [-7.33, -4.76, 18.02], [-7.33, 0.85, 18.43], [-5.39, 3.19, 18.77], [-4.12, 4.4, 19.06], [-3.97, -0.73, 19.71], [-8.09, 0.48, 20.0], [-6.15, 2.82, 20.33], [-6.15, -4.63, 20.75], [-1.42, -0.1, 21.08], [-5.39, -2.24, 21.25], [-5.39, 1.62, 22.44], [-4.02, -0.54, 22.6], [-4.63, 3.99, 22.94], [-4.59, -3.49, 23.41], [-2.71, -1.11, 23.67], [-6.82, 0.11, 23.9], [-6.78, -4.95, 24.69], [-5.41, -3.83, 24.96], [-3.4, -1.38, 25.25], [-6.07, -2.37, 25.68], [-7.02, 1.96, 26.14], [-2.73, 6.47, 25.9], [-2.75, -2.15, 56.3], [-3.13, 3.93, 54.77], [-1.39, -0.48, 52.91], [-2.89, -2.28, 51.03], [-3.82, -0.13, 49.22], [-1.39, -0.48, 46.13], [-2.84, -2.24, 44.59], [-3.77, -0.08, 42.74], [-1.46, -0.54, 40.85], [-2.92, -2.31, 39.04], [-3.73, -0.05, 35.95], [-1.4, -0.5, 34.41], [-2.92, -2.31, 32.54], [-8.17, -5.37, 30.64], [-1.59, -0.65, 28.94], [-9.76, -0.84, 56.3], [-7.44, -1.3, 54.77], [-8.4, 0.82, 52.91], [-9.9, -0.97, 51.03], [-8.14, -5.36, 49.22], [-8.4, 0.82, 46.13], [-9.85, -0.93, 44.59], [-8.09, -5.31, 42.74], [-8.47, 0.77, 40.85], [-9.93, -1.0, 39.04], [-8.04, -5.27, 35.95], [-8.41, 0.81, 34.41], [-9.93, -0.99, 32.54], [-7.06, 2.43, 30.67], [-8.58, 0.67, 28.85], [-2.21, 1.77, 56.3], [-7.98, -5.21, 54.77], [-8.94, -3.09, 52.91], [-2.35, 1.64, 51.03], [-3.28, 3.79, 49.22], [-8.94, -3.1, 46.13], [-2.3, 1.68, 44.59], [-3.23, 3.83, 42.74], [-9.0, -3.15, 40.85], [-2.38, 1.61, 39.04], [-3.19, 3.87, 35.95], [-8.95, -3.11, 34.41], [-2.35, 1.62, 32.58], [-7.67, -1.49, 30.62], [-9.09, -3.23, 28.82], [-5.98, 0.47, 56.3], [-3.67, 0.01, 54.77], [-4.63, 2.13, 52.91], [-6.13, 0.33, 51.03], [-7.06, 2.48, 49.22], [-4.63, 2.13, 46.13], [-6.08, 0.38, 44.59], [-7.01, 2.53, 42.74], [-4.69, 2.07, 40.85], [-6.16, 0.3, 39.04], [-6.96, 2.56, 35.95], [-4.64, 2.12, 34.41], [-6.14, 0.32, 32.57], [-3.25, 3.75, 30.66], [-4.79, 2.0, 28.87], [-6.52, -3.45, 56.3], [-6.9, 2.62, 54.77], [-5.17, -1.79, 52.91], [-6.67, -3.59, 51.03], [-7.6, -1.44, 49.22], [-5.16, -1.79, 46.13], [-6.62, -3.54, 44.59], [-7.55, -1.39, 42.74], [-5.23, -1.84, 40.85], [-6.7, -3.61, 39.04], [-7.5, -1.36, 35.95], [-5.18, -1.8, 34.41], [-6.68, -3.59, 32.57], [-3.9, -0.14, 30.7], [-5.32, -1.95, 28.92]], "relaxed_positions_A": [[-2.64, 1.5, 8.0], [-6.44, -0.4, 7.7], [-2.08, 3.85, 8.07], [-7.42, -3.73, 8.61], [-2.69, 5.31, 8.84], [-9.39, -0.14, 9.16], [-1.27, 1.33, 9.98], [-8.08, -3.98, 10.21], [-6.2, -1.6, 10.38], [-8.85, -2.56, 10.95], [-4.06, 1.98, 11.25], [-8.09, -0.19, 11.41], [-2.7, 3.67, 12.63], [-1.27, 1.54, 12.76], [-10.02, -0.45, 13.1], [-7.33, -1.38, 13.52], [-8.09, -5.57, 13.86], [-4.12, 2.17, 14.15], [-9.36, -2.95, 14.8], [-8.09, -1.74, 15.09], [-0.76, 0.6, 15.42], [-8.85, -0.33, 15.84], [-6.82, -2.32, 16.18], [-2.7, 2.08, 16.31], [-2.7, 5.9, 17.54], [-9.36, -2.76, 17.67], [-4.63, 1.77, 18.02], [-1.93, 0.85, 18.43], [-8.09, -3.34, 18.77], [-6.82, -2.13, 19.06], [-9.36, -0.73, 19.71], [-2.7, 0.48, 20.0], [-8.85, -3.71, 20.33], [-3.46, 1.9, 20.75], [-6.83, -0.1, 21.09], [-2.69, 4.29, 21.25], [-8.09, -4.91, 22.43], [-9.41, -0.55, 22.63], [-7.32, -2.53, 22.92], [-1.89, 3.04, 23.46], [-8.09, -1.12, 23.67], [-1.44, 0.11, 23.89], [-4.09, 1.58, 24.68], [-2.7, 2.65, 25.0], [-8.75, -1.39, 25.27], [-3.31, 4.1, 25.79], [-1.64, 1.84, 26.16], [-5.46, -0.02, 25.89], [-8.03, 1.5, 8.0], [-1.05, -0.4, 7.7], [-4.77, -2.68, 8.07], [-4.72, 2.8, 8.61], [-5.39, -1.22, 8.84], [-3.99, -0.14, 9.16], [-6.66, 1.33, 9.98], [-5.38, 2.55, 10.21], [-3.5, 4.92, 10.38], [-3.46, -2.56, 10.95], [-6.76, -4.55, 11.25], [-2.7, -0.19, 11.41], [-5.39, -2.86, 12.63], [-6.66, 1.54, 12.76], [-4.63, -0.45, 13.1], [-1.93, -1.38, 13.52], [-5.39, 0.96, 13.86], [-6.82, -4.36, 14.15], [-3.97, -2.95, 14.8], [-2.7, -1.74, 15.09], [-6.15, 0.6, 15.42], [-3.46, -0.33, 15.84], [-4.12, 4.21, 16.18], [-8.09, 2.08, 16.31], [-5.39, -0.63, 17.54], [-3.97, -2.76, 17.67], [-7.33, -4.76, 18.02], [-7.33, 0.85, 18.43], [-5.39, 3.19, 18.77], [-4.12, 4.4, 19.06], [-3.97, -0.73, 19.71], [-8.09, 0.48, 20.0], [-6.15, 2.82, 20.33], [-6.15, -4.63, 20.75], [-1.43, -0.1, 21.09], [-5.39, -2.24, 21.24], [-5.39, 1.62, 22.43], [-4.02, -0.54, 22.6], [-4.62, 4.0, 22.94], [-4.59, -3.48, 23.42], [-2.71, -1.11, 23.66], [-6.82, 0.12, 23.89], [-6.77, -4.95, 24.68], [-5.4, -3.83, 24.97], [-3.39, -1.38, 25.26], [-6.06, -2.37, 25.69], [-7.02, 1.94, 26.14], [-2.72, 6.46, 25.87], [-2.74, -2.14, 56.3], [-3.12, 3.93, 54.76], [-1.39, -0.48, 52.9], [-2.89, -2.27, 51.02], [-3.81, -0.13, 49.21], [-1.38, -0.48, 46.12], [-2.83, -2.23, 44.58], [-3.77, -0.08, 42.73], [-1.45, -0.53, 40.84], [-2.92, -2.3, 39.03], [-3.72, -0.04, 35.94], [-1.4, -0.49, 34.4], [-2.91, -2.31, 32.52], [-8.18, -5.37, 30.63], [-1.6, -0.66, 28.91], [-9.75, -0.83, 56.3], [-7.43, -1.29, 54.76], [-8.4, 0.83, 52.9], [-9.9, -0.97, 51.02], [-8.13, -5.35, 49.21], [-8.39, 0.83, 46.12], [-9.84, -0.92, 44.58], [-8.08, -5.3, 42.73], [-8.46, 0.77, 40.84], [-9.93, -1.0, 39.03], [-8.03, -5.27, 35.94], [-8.41, 0.82, 34.4], [-9.93, -0.98, 32.52], [-7.07, 2.45, 30.71], [-8.57, 0.68, 28.84], [-2.2, 1.78, 56.3], [-7.97, -5.21, 54.76], [-8.94, -3.09, 52.9], [-2.35, 1.64, 51.02], [-3.28, 3.79, 49.21], [-8.93, -3.09, 46.12], [-2.3, 1.69, 44.58], [-3.23, 3.84, 42.73], [-9.0, -3.15, 40.84], [-2.38, 1.61, 39.03], [-3.18, 3.87, 35.94], [-8.95, -3.1, 34.4], [-2.36, 1.62, 32.55], [-7.67, -1.49, 30.61], [-9.1, -3.23, 28.79], [-5.97, 0.47, 56.3], [-3.66, 0.02, 54.76], [-4.62, 2.14, 52.9], [-6.12, 0.34, 51.02], [-7.05, 2.49, 49.21], [-4.62, 2.13, 46.12], [-6.07, 0.38, 44.58], [-7.0, 2.53, 42.73], [-4.68, 2.08, 40.84], [-6.15, 0.31, 39.03], [-6.95, 2.57, 35.94], [-4.63, 2.12, 34.4], [-6.14, 0.32, 32.55], [-3.26, 3.76, 30.67], [-4.79, 2.0, 28.87], [-6.51, -3.45, 56.3], [-6.89, 2.63, 54.76], [-5.16, -1.78, 52.9], [-6.66, -3.58, 51.02], [-7.59, -1.43, 49.21], [-5.16, -1.79, 46.12], [-6.61, -3.54, 44.58], [-7.54, -1.39, 42.73], [-5.22, -1.84, 40.84], [-6.69, -3.61, 39.03], [-7.49, -1.35, 35.94], [-5.17, -1.8, 34.4], [-6.68, -3.6, 32.54], [-3.91, -0.14, 30.7], [-5.33, -1.96, 28.89]], "largest_force_eV_per_A": 0.072}, "notes_on_the_results": {"warnings": ["The slab of Sb₂TeSe₂ carries a field, by which its levels are put 0.74 eV lower at the interface than in its middle. The values are less sure for that.", "In the slab of Sb₂TeSe₂, the elements' potentials have shifted from the bulk's by amounts that differ by 0.33 eV, and their mean places its edges.", "Alone, the slab of Sb₂TeSe₂ has states deep in its gap, as a face that isn't fully reconstructed does. Its bare levels, the dipole and the work may therefore be far from a real surface's, and so may the line-up where the crystals hardly bond.", "Spin–orbit coupling may close or invert Sb₂TeSe₂'s gap, so its edges may be out by a few tenths of an eV.", "The comparison with measurements had no search of the whole zone, and took every spin–orbit shift from r²SCAN, so it doesn't test how the edges of Sb₂TeSe₂ are found here."], "why_null": "Values of bare_ionisation_energy_eV and bare_electron_affinity_eV that aren't known to be sound are left out."}, "run_times": ["structure search with the learned potential PET-MAD and D3 (171 atoms): 306 s on 16 vCPUs (AMD EPYC).", "r²SCAN+rVV10 potentials and edges of a bulk crystal in our DFT code, 2 runs (5 to 12 atoms): 6 to 10 s each on 16 vCPUs (AMD EPYC, Intel Xeon).", "HSE06 band edges of a bulk crystal in our DFT code, 2 runs (5 to 12 atoms): 11 to 21 s each on 16 vCPUs (AMD EPYC, Intel Xeon).", "r²SCAN+rVV10 relaxation of a slab in our DFT code, 3 runs (75 to 171 atoms): 120 to 593 s each on 16 vCPUs (Intel Xeon).", "r²SCAN+rVV10 single point of a slab in our DFT code, 3 runs (75 to 171 atoms): 58 to 385 s each on 16 vCPUs (Intel Xeon).", "HSE06 band edges of SrMoO₄, at listed points and over the zone, in our DFT code (12 atoms): 20 s on 16 vCPUs (Intel Xeon).", "HSE06 band edges of Sb₂TeSe₂, at listed points and over the zone, in our DFT code (5 atoms): 22 s on 16 vCPUs (Intel Xeon).", "HSE06 band edges of Sb₂TeSe₂ over the zone, without and with spin–orbit coupling, each started from r²SCAN, in our DFT code (5 atoms): 251 s on 16 vCPUs (Intel Xeon)."]}